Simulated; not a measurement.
{"material": "Pmn2₁ Cu₂MgSiSe₄(010) on I4/mmm Ca₄As₂O(101)", "family": "junctions of semiconductors and insulators", "design": {"substrate": "Ca4As2O", "film": "Cu2MgSiSe4", "fit": 1}, "method": "One abrupt interface between two stoichiometric slabs in vacuum, at 0 K, with the film strained to the substrate. Indices are on the axes of each space group's standard setting. Each crystal was relaxed beforehand in r²SCAN+rVV10 in VASP. The learned potential PET-MAD ranked its faces and endings, and with D3 chose the arrangement, and but for magnetic metals and some other magnets set the film's thinning and inner displacements and each slab's far face, which DFT holds as they are. r²SCAN+rVV10 in our DFT code (PAW, 480 eV, dipole correction) relaxed up to 6 Å on each side of the interface, and the same atoms of each slab alone, for up to three pairs of endings. The values are those of the pair with the highest work of separation less the cost of its two cuts, which is the potential's less what the bare slabs gain in DFT. Band edges are those of the unstrained bulk crystals in HSE06, plus any spin–orbit shift from r²SCAN in VASP, lined up by the atoms' potentials in each slab's middle, and followed to the interface along any field there.", "check_against_measurements": {"summary": "The valence offsets were compared with published measurements on 103 pairs, whatever face was measured, and the conduction offsets on 40, many of them derived from measured gaps. They were 0.91 and 0.93 eV off (root mean square). Half of the valence offsets were within 0.38 eV, but 19 missed by over 1 eV, and the worst by 3.9 eV. Sorted afterwards, those with a face that is said to be made neutral by a partly filled plane, or with a warning of a field, did no better than predicting no change, and those with a gap of over 6 eV were about 1.2 eV off. The work and the dipole are unchecked. About a fifth of the library was added after this comparison: most of its magnets, ordered alloys and semimetals, every crystal of over 24 atoms, and those with Pr, Nd or a noble gas.", "properties": {"valence offset": {"bar": "missed, with a mean error in a change of 0.92 eV, against a bar of 0.35 and 1.76 for predicting no change", "least_change_taken_as_resolved": "0.95 eV"}, "conduction offset": {"bar": "missed, with a mean error in a change of 0.70 eV, against a bar of 0.35 and 1.42 for predicting no change", "least_change_taken_as_resolved": "0.95 eV"}}}, "known_limit": "Our DFT code often warns that a k-mesh, which is shifted off Γ, lacks the crystal's symmetry. For 107 bulk crystals with that warning, the HSE06 gaps were within 0.1 eV of VASP's. Its effect on the slabs is untested.", "warnings": ["Nothing tests how far the two crystals would react in time, or whether this interface could be grown. Other faces, endings or oxygen contents can give very different values."], "caution": "Some of these results are doubtful; see the notes after them.", "substrate": {"formula": "Ca4As2O", "space_group": "I4/mmm", "lattice_lengths_A": [4.53, 4.53, 15.358], "face": "(101)", "cells_in_the_ending": 1, "outer_planes_before_relaxing": "Ca, As at 0.8 Å, Ca at 1.4 Å, As at 2.0 Å", "on_the_relaxed_bare_face": "each element's outermost atom lies at a depth of 0.0 Å for Ca, 0.5 Å for As and 3.0 Å for O", "hse06_gap_eV": 1.86, "r2scan_rvv10_gap_without_spin_orbit_coupling_eV": 1.55, "spin_orbit_coupling_included": true, "bare_ionisation_energy_eV": 3.28, "bare_electron_affinity_eV": 1.43}, "film": {"formula": "Cu2MgSiSe4", "space_group": "Pmn2_1", "lattice_lengths_A": [7.916, 6.763, 6.495], "face": "(010)", "cells_in_the_ending": 1, "outer_planes_before_relaxing": "Cu₂Se₂, MgSiSe at 1.1 Å, Se at 1.3 Å", "on_the_relaxed_bare_face": "each element's outermost atom lies at a depth of 0.0 Å for Se, 0.7 Å for Cu, 1.1 Å for Si and 1.3 Å for Mg", "note": "The lattice lengths are the unstrained crystal's, and the bare levels the strained film's.", "hse06_gap_eV": 2.12, "r2scan_rvv10_gap_without_spin_orbit_coupling_eV": 1.35, "spin_orbit_coupling_included": true, "bare_ionisation_energy_eV": 5.67, "bare_electron_affinity_eV": 3.55}, "fit": "2 cells of Cu₂MgSiSe₄(010) on 3 of Ca₄As₂O(101), with [10-1] along [1-3-1], in 108.8 Å² and 254 atoms; the film is strained by +4.6% and +1.1% in the plane and −2.2% along its normal", "values": {"valence_offset_eV": -0.74, "conduction_offset_eV": -0.48, "work_of_separation_J_per_m2": 0.92, "shortest_distance_across_A": 2.21, "interface_dipole_eV": 1.65, "alignment": "staggered (type II), with the lower conduction edge in Cu₂MgSiSe₄ and the higher valence edge in Ca₄As₂O"}, "standard_errors": {}, "definitions": {"valence_offset_eV": "The film's valence edge less the substrate's.", "conduction_offset_eV": "The film's conduction edge less the substrate's.", "work_of_separation_J_per_m2": "The energy to part the interface into two relaxed slabs, with the film still strained.", "shortest_distance_across_A": "The shortest distance between an atom of the substrate and one of the film.", "interface_dipole_eV": "How far joining raises the film's levels against the substrate's, from where a common vacuum level puts them."}, "search": ["the learned potential PET-MAD, with D3's dispersion, relaxed 32 placings of 2 pairs of endings, and has a work of separation of 0.97 J/m² for this one", "Ca₄As₂O ends, before relaxing and in one cell of its face, in Ca, As at 0.8 Å, Ca at 1.4 Å, As at 2.0 Å", "Cu₂MgSiSe₄ ends, before relaxing and in one cell of its face, in Cu₂Se₂, MgSiSe at 1.1 Å, Se at 1.3 Å"], "other_endings": ["in the same DFT with Ca₄As₂O ending in CaO, Ca at 0.7 Å, As at 1.6 Å, Ca at 2.2 Å, which ranks 0.43 J/m² behind: valence offset −1.68 eV, conduction offset −1.42 eV, dipole +1.26 eV and work of separation 0.49 J/m², with a bare ionisation energy of 2.73 eV for Ca₄As₂O and Cu–O nearest across (its joined cell's furthest atom, of Cu, moved 1.55 Å; less sure, for a rearranged joined cell)"], "bonding": "shortest distance across 2.21 Å (Cu–As, the film's atom first); contacts within 1.17 times their covalent radii and 0.7 Å of both atoms' shortest: Cu–As 1.8 per nm² at 2.21–2.30 Å, Mg–As 0.9 per nm² at 2.61 Å, Se–Ca 7.4 per nm² at 2.78–3.37 Å, Cu–Ca 0.9 per nm² at 3.47 Å", "structure": {"cell_A": [[-6.796, -8.006, 0.0], [6.796, -8.006, 0.0], [0.0, 0.0, 64.8]], "symbols": "Ca O Ca As Ca As Ca Ca O Ca As Ca As Ca Ca O Ca As Ca As Ca Ca O Ca As Ca As Ca Ca O Ca As Ca As Ca Ca O Ca As Ca As Ca Ca O Ca As Ca As Ca Ca O Ca As Ca As Ca Ca O Ca As Ca As Ca Ca O Ca As Ca As Ca Ca O Ca As Ca As Ca Ca O Ca As Ca As Ca Ca O Ca As Ca As Ca Ca O Ca As Ca As Ca Ca O Ca As Ca As Ca Ca O Ca As Ca As Ca Ca O Ca As Ca As Ca Ca O Ca As Ca As Ca Se Se Cu Cu Se Si Mg Se Se Mg Si Se Cu Cu Se Se Se Se Cu Cu Se Si Mg Se Se Mg Si Se Cu Cu Se Se Se Se Cu Cu Se Si Mg Se Se Mg Si Se Cu Cu Se Se Se Se Cu Cu Se Si Mg Se Se Mg Si Se Cu Cu Se Se Se Se Cu Cu Se Si Mg Se Se Mg Si Se Cu Cu Se Se Se Se Cu Cu Se Si Mg Se Se Mg Si Se Cu Cu Se Se Se Se Cu Cu Se Si Mg Se Se Mg Si Se Cu Cu Se Se Se Se Cu Cu Se Si Mg Se Se Mg Si Se Cu Cu Se Se", "substrate_atoms": 126, "positions_from_the_learned_potential_A": [[-0.01, -0.42, 6.81], [4.52, -7.86, 6.93], [-0.01, -5.88, 8.01], [-0.0, -2.97, 8.49], [4.53, -9.11, 8.9], [-2.27, -6.94, 9.62], [-2.26, -4.06, 10.46], [-0.0, -1.56, 11.16], [4.53, -9.55, 11.16], [0.0, -7.08, 11.89], [0.0, -4.25, 12.73], [4.53, -10.24, 13.32], [-0.0, -0.22, 13.92], [-2.27, -5.4, 14.75], [0.0, -2.88, 15.49], [-2.27, -2.88, 15.49], [4.53, -8.36, 16.24], [0.0, -5.54, 17.07], [-2.27, -3.52, 17.67], [-0.0, -1.5, 18.26], [-2.27, -6.69, 19.09], [0.0, -4.16, 19.84], [-2.27, -4.16, 19.84], [4.53, -9.64, 20.58], [0.0, -6.82, 21.42], [-2.27, -4.8, 22.01], [-0.0, -2.79, 22.61], [-2.27, -7.97, 23.44], [0.0, -5.44, 24.18], [-2.27, -5.44, 24.18], [-2.27, -2.92, 24.93], [4.53, -8.1, 25.76], [-2.27, -6.08, 26.36], [-0.0, -4.03, 26.88], [0.0, -1.19, 27.87], [0.01, -6.75, 28.47], [-2.28, -6.77, 28.53], [-2.29, -4.11, 29.09], [4.54, -9.3, 30.05], [-2.28, -7.12, 30.82], [-0.04, -5.12, 30.8], [-0.09, -2.52, 31.9], [-2.27, -8.43, 6.81], [-4.54, -7.86, 6.93], [4.52, -5.88, 8.01], [-2.27, -10.97, 8.49], [-4.53, -9.11, 8.9], [2.26, -6.94, 9.62], [2.27, -4.06, 10.46], [-2.27, -9.57, 11.16], [-4.53, -9.55, 11.16], [4.53, -7.08, 11.89], [-2.27, -12.26, 12.73], [-4.53, -10.24, 13.32], [-2.27, -8.23, 13.92], [2.27, -5.4, 14.75], [-2.27, -10.89, 15.49], [2.27, -2.88, 15.49], [-4.53, -8.36, 16.24], [4.53, -5.54, 17.07], [2.27, -3.52, 17.67], [-2.27, -9.51, 18.26], [2.27, -6.69, 19.09], [-2.27, -12.17, 19.84], [2.27, -4.16, 19.84], [-4.53, -9.64, 20.58], [4.53, -6.82, 21.42], [2.27, -4.8, 22.01], [-2.27, -10.79, 22.61], [2.27, -7.97, 23.44], [4.53, -5.44, 24.18], [2.27, -5.44, 24.18], [2.27, -2.92, 24.93], [-4.53, -8.1, 25.76], [2.27, -6.08, 26.36], [-2.26, -12.03, 26.89], [-2.28, -9.17, 27.83], [4.54, -6.72, 28.5], [2.28, -6.69, 28.57], [2.27, -4.12, 29.11], [-4.59, -9.31, 30.09], [2.29, -7.07, 30.9], [-2.2, -13.13, 30.9], [-2.23, -10.36, 31.61], [2.26, -8.43, 6.81], [-0.01, -7.86, 6.93], [-4.54, -5.88, 8.01], [2.26, -10.97, 8.49], [-0.0, -9.11, 8.9], [-0.0, -14.94, 9.62], [0.0, -12.07, 10.46], [2.26, -9.57, 11.16], [-0.0, -9.55, 11.16], [-4.53, -7.08, 11.89], [2.27, -12.26, 12.73], [0.0, -10.24, 13.32], [2.27, -8.23, 13.92], [0.0, -13.41, 14.75], [2.27, -10.89, 15.49], [0.0, -10.89, 15.49], [0.0, -8.36, 16.24], [-4.53, -5.54, 17.07], [0.0, -11.53, 17.67], [2.27, -9.51, 18.26], [0.0, -14.69, 19.09], [2.27, -12.17, 19.84], [0.0, -12.17, 19.84], [0.0, -9.64, 20.58], [-4.53, -6.82, 21.42], [0.0, -12.81, 22.01], [2.27, -10.79, 22.61], [0.0, -15.97, 23.44], [-4.53, -5.44, 24.18], [0.0, -13.45, 24.18], [0.0, -10.92, 24.93], [0.0, -8.1, 25.76], [0.0, -14.09, 26.36], [2.26, -12.03, 26.91], [2.3, -9.17, 27.86], [-4.54, -6.74, 28.53], [0.01, -14.75, 28.55], [0.03, -12.14, 29.13], [0.05, -9.27, 30.06], [-0.02, -15.16, 30.85], [2.23, -13.22, 31.06], [2.29, -10.46, 31.71], [0.37, -15.33, 57.99], [0.37, -3.62, 57.99], [-4.19, -7.42, 57.28], [2.61, -3.54, 57.28], [-2.8, -5.48, 57.17], [-0.44, -13.48, 56.92], [-0.43, -1.47, 56.72], [-3.12, -9.48, 56.76], [0.26, -13.48, 54.72], [-3.88, -5.47, 54.77], [-3.84, -9.48, 54.57], [0.64, -1.47, 54.37], [-0.52, -7.46, 53.62], [-0.51, -11.49, 53.62], [-2.96, -7.63, 53.52], [-2.96, -11.33, 53.52], [0.44, -15.33, 51.37], [0.44, -3.63, 51.38], [-3.91, -7.48, 51.27], [2.88, -3.46, 51.27], [-2.77, -5.47, 50.46], [-0.44, -13.48, 50.3], [-0.46, -1.47, 50.15], [-3.12, -9.48, 50.15], [0.28, -13.48, 48.12], [-3.86, -5.47, 48.13], [-3.84, -9.48, 47.98], [0.63, -1.47, 47.81], [-0.52, -7.46, 47.0], [-0.51, -11.49, 47.01], [-2.96, -7.63, 46.91], [-2.96, -11.33, 46.9], [0.44, -15.33, 44.76], [0.44, -3.63, 44.76], [-3.91, -7.48, 44.66], [2.88, -3.46, 44.66], [-2.77, -5.47, 43.85], [-0.44, -13.48, 43.68], [-0.46, -1.47, 43.54], [-3.12, -9.48, 43.54], [0.28, -13.48, 41.51], [-3.86, -5.47, 41.51], [-3.84, -9.48, 41.36], [0.63, -1.47, 41.2], [-0.52, -7.46, 40.39], [-0.51, -11.49, 40.39], [-2.96, -7.63, 40.29], [-2.96, -11.33, 40.29], [0.45, -15.32, 38.1], [0.38, -3.64, 38.13], [-3.9, -7.34, 38.06], [2.82, -3.46, 38.07], [-2.86, -5.48, 36.96], [-0.42, -13.46, 37.06], [-0.52, -1.48, 36.94], [-3.16, -9.43, 37.03], [0.25, -13.33, 34.81], [-4.07, -5.47, 33.64], [-3.87, -9.49, 34.88], [0.6, -1.34, 34.56], [-0.37, -7.66, 34.35], [-1.33, -13.18, 33.03], [-2.68, -7.85, 33.71], [-3.39, -11.45, 33.88], [0.37, -7.33, 57.99], [0.37, -11.63, 57.99], [2.6, -7.42, 57.28], [2.61, -11.55, 57.28], [3.99, -5.48, 57.17], [-0.44, -5.47, 56.92], [-0.43, -9.48, 56.72], [3.68, -9.48, 56.76], [0.26, -5.47, 54.72], [2.91, -5.47, 54.77], [2.95, -9.48, 54.57], [0.64, -9.48, 54.37], [6.28, -7.46, 53.62], [-0.51, -3.48, 53.62], [3.83, -7.63, 53.52], [3.83, -11.33, 53.52], [0.44, -7.32, 51.37], [0.44, -11.63, 51.38], [2.88, -7.48, 51.27], [2.88, -11.47, 51.27], [4.03, -5.47, 50.46], [-0.44, -5.47, 50.3], [-0.46, -9.48, 50.15], [3.68, -9.48, 50.15], [0.28, -5.48, 48.12], [2.94, -5.47, 48.13], [2.96, -9.48, 47.98], [0.63, -9.48, 47.81], [6.28, -7.46, 47.0], [-0.51, -3.48, 47.01], [3.83, -7.63, 46.91], [3.83, -11.33, 46.9], [0.44, -7.32, 44.76], [0.44, -11.63, 44.76], [2.88, -7.48, 44.66], [2.88, -11.47, 44.66], [4.03, -5.47, 43.85], [-0.44, -5.47, 43.68], [-0.46, -9.48, 43.54], [3.68, -9.48, 43.54], [0.28, -5.48, 41.51], [2.94, -5.47, 41.51], [2.96, -9.48, 41.36], [0.63, -9.48, 41.2], [6.28, -7.46, 40.39], [-0.51, -3.48, 40.39], [3.83, -7.63, 40.29], [3.83, -11.33, 40.29], [0.37, -7.37, 38.14], [0.45, -11.61, 38.11], [2.81, -7.43, 38.08], [2.92, -11.59, 38.04], [4.08, -5.45, 37.37], [-0.61, -5.51, 37.17], [-0.49, -9.52, 36.84], [3.65, -9.45, 37.07], [0.41, -5.52, 35.1], [2.97, -5.64, 35.13], [3.06, -9.53, 34.89], [0.78, -9.72, 34.48], [6.07, -7.4, 34.21], [-0.34, -5.55, 32.96], [3.75, -7.67, 33.69], [-2.64, -3.23, 33.86]], "relaxed_positions_A": [[-0.01, -0.42, 6.81], [4.52, -7.86, 6.93], [-0.01, -5.88, 8.01], [-0.0, -2.97, 8.49], [4.53, -9.11, 8.9], [-2.27, -6.94, 9.62], [-2.26, -4.06, 10.46], [-0.0, -1.56, 11.16], [4.53, -9.55, 11.16], [0.0, -7.08, 11.89], [0.0, -4.25, 12.73], [4.53, -10.24, 13.32], [0.0, -0.22, 13.92], [-2.27, -5.4, 14.75], [0.0, -2.88, 15.49], [-2.27, -2.88, 15.49], [4.53, -8.36, 16.24], [0.0, -5.54, 17.07], [-2.27, -3.52, 17.67], [0.0, -1.5, 18.26], [-2.27, -6.69, 19.09], [0.0, -4.16, 19.84], [-2.27, -4.16, 19.84], [4.53, -9.64, 20.58], [0.0, -6.82, 21.42], [-2.27, -4.8, 22.01], [0.0, -2.79, 22.61], [-2.27, -7.97, 23.44], [0.0, -5.44, 24.18], [-2.27, -5.44, 24.18], [-2.27, -2.92, 24.93], [4.53, -8.1, 25.76], [-2.27, -6.08, 26.36], [-0.0, -4.04, 26.91], [-0.0, -1.19, 27.84], [0.0, -6.77, 28.48], [-2.28, -6.77, 28.54], [-2.3, -4.11, 29.09], [4.54, -9.3, 30.07], [-2.28, -7.13, 30.82], [-0.04, -5.13, 30.84], [-0.11, -2.5, 31.87], [-2.27, -8.43, 6.81], [-4.54, -7.86, 6.93], [4.52, -5.88, 8.01], [-2.27, -10.97, 8.49], [-4.53, -9.11, 8.9], [2.26, -6.94, 9.62], [2.27, -4.06, 10.46], [-2.27, -9.57, 11.16], [-4.53, -9.55, 11.16], [4.53, -7.08, 11.89], [-2.27, -12.26, 12.73], [-4.53, -10.24, 13.32], [-2.27, -8.23, 13.92], [2.27, -5.4, 14.75], [-2.27, -10.89, 15.49], [2.27, -2.88, 15.49], [-4.53, -8.36, 16.24], [4.53, -5.54, 17.07], [2.27, -3.52, 17.67], [-2.27, -9.51, 18.26], [2.27, -6.69, 19.09], [-2.27, -12.17, 19.84], [2.27, -4.16, 19.84], [-4.53, -9.64, 20.58], [4.53, -6.82, 21.42], [2.27, -4.8, 22.01], [-2.27, -10.79, 22.61], [2.27, -7.97, 23.44], [4.53, -5.44, 24.18], [2.27, -5.44, 24.18], [2.27, -2.92, 24.93], [-4.53, -8.1, 25.76], [2.27, -6.08, 26.36], [-2.26, -12.04, 26.91], [-2.28, -9.18, 27.79], [4.54, -6.74, 28.51], [2.28, -6.68, 28.59], [2.27, -4.12, 29.1], [-4.59, -9.32, 30.1], [2.29, -7.08, 30.89], [-2.2, -13.15, 30.94], [-2.24, -10.37, 31.58], [2.26, -8.43, 6.81], [-0.01, -7.86, 6.93], [-4.54, -5.88, 8.01], [2.26, -10.97, 8.49], [-0.0, -9.11, 8.9], [-0.0, -14.94, 9.62], [0.0, -12.07, 10.46], [2.26, -9.57, 11.16], [-0.0, -9.55, 11.16], [-4.53, -7.08, 11.89], [2.27, -12.26, 12.73], [0.0, -10.24, 13.32], [2.27, -8.23, 13.92], [0.0, -13.41, 14.75], [2.27, -10.89, 15.49], [0.0, -10.89, 15.49], [0.0, -8.36, 16.24], [-4.53, -5.54, 17.07], [0.0, -11.53, 17.67], [2.27, -9.51, 18.26], [0.0, -14.69, 19.09], [2.27, -12.17, 19.84], [0.0, -12.17, 19.84], [0.0, -9.64, 20.58], [-4.53, -6.82, 21.42], [0.0, -12.81, 22.01], [2.27, -10.79, 22.61], [0.0, -15.97, 23.44], [-4.53, -5.44, 24.18], [0.0, -13.45, 24.18], [0.0, -10.92, 24.93], [0.0, -8.1, 25.76], [0.0, -14.09, 26.36], [2.27, -12.04, 26.92], [2.29, -9.18, 27.84], [-4.54, -6.75, 28.52], [0.01, -14.75, 28.55], [0.03, -12.14, 29.13], [0.05, -9.28, 30.09], [-0.0, -15.17, 30.84], [2.23, -13.22, 31.07], [2.29, -10.46, 31.7], [0.37, -15.34, 58.03], [0.37, -3.64, 58.03], [-4.2, -7.43, 57.31], [2.6, -3.55, 57.32], [-2.81, -5.49, 57.2], [-0.44, -13.49, 56.96], [-0.43, -1.48, 56.76], [-3.12, -9.49, 56.8], [0.25, -13.49, 54.75], [-3.89, -5.49, 54.81], [-3.85, -9.49, 54.61], [0.63, -1.48, 54.41], [-0.53, -7.48, 53.66], [-0.52, -11.5, 53.66], [-2.97, -7.64, 53.56], [-2.97, -11.34, 53.56], [0.43, -15.34, 51.41], [0.43, -3.64, 51.42], [-3.92, -7.5, 51.31], [2.88, -3.48, 51.31], [-2.78, -5.49, 50.5], [-0.44, -13.49, 50.34], [-0.46, -1.48, 50.19], [-3.12, -9.49, 50.19], [0.28, -13.49, 48.16], [-3.86, -5.49, 48.17], [-3.84, -9.49, 48.02], [0.62, -1.48, 47.85], [-0.53, -7.48, 47.04], [-0.52, -11.5, 47.05], [-2.97, -7.64, 46.94], [-2.97, -11.34, 46.94], [0.43, -15.34, 44.8], [0.43, -3.64, 44.8], [-3.92, -7.5, 44.7], [2.88, -3.48, 44.7], [-2.78, -5.49, 43.89], [-0.44, -13.49, 43.72], [-0.46, -1.48, 43.58], [-3.12, -9.49, 43.58], [0.28, -13.49, 41.55], [-3.86, -5.49, 41.55], [-3.84, -9.49, 41.4], [0.62, -1.48, 41.24], [-0.53, -7.48, 40.43], [-0.52, -11.5, 40.43], [-2.97, -7.64, 40.33], [-2.97, -11.34, 40.33], [0.44, -15.34, 38.14], [0.39, -3.65, 38.18], [-3.91, -7.35, 38.1], [2.83, -3.47, 38.1], [-2.86, -5.48, 37.02], [-0.42, -13.48, 37.08], [-0.51, -1.5, 36.95], [-3.17, -9.44, 37.06], [0.26, -13.35, 34.83], [-4.08, -5.47, 33.62], [-3.87, -9.49, 34.89], [0.6, -1.34, 34.58], [-0.37, -7.67, 34.34], [-1.32, -13.18, 33.07], [-2.7, -7.82, 33.74], [-3.35, -11.45, 33.89], [0.37, -7.34, 58.03], [0.37, -11.64, 58.03], [2.6, -7.43, 57.31], [2.6, -11.56, 57.32], [3.99, -5.49, 57.2], [-0.44, -5.49, 56.96], [-0.43, -9.49, 56.76], [3.67, -9.49, 56.8], [0.25, -5.49, 54.75], [2.91, -5.49, 54.81], [2.95, -9.49, 54.61], [0.63, -9.49, 54.41], [6.27, -7.48, 53.66], [-0.52, -3.5, 53.66], [3.83, -7.64, 53.56], [3.83, -11.34, 53.56], [0.43, -7.33, 51.41], [0.43, -11.64, 51.42], [2.88, -7.5, 51.31], [2.88, -11.48, 51.31], [4.02, -5.49, 50.5], [-0.44, -5.49, 50.34], [-0.46, -9.49, 50.19], [3.67, -9.49, 50.19], [0.28, -5.49, 48.16], [2.93, -5.49, 48.17], [2.95, -9.49, 48.02], [0.62, -9.49, 47.85], [6.27, -7.48, 47.04], [-0.52, -3.5, 47.05], [3.83, -7.64, 46.94], [3.83, -11.34, 46.94], [0.43, -7.33, 44.8], [0.43, -11.64, 44.8], [2.88, -7.5, 44.7], [2.88, -11.48, 44.7], [4.02, -5.49, 43.89], [-0.44, -5.49, 43.72], [-0.46, -9.49, 43.58], [3.67, -9.49, 43.58], [0.28, -5.49, 41.55], [2.93, -5.49, 41.55], [2.95, -9.49, 41.4], [0.62, -9.49, 41.24], [6.27, -7.48, 40.43], [-0.52, -3.5, 40.43], [3.83, -7.64, 40.33], [3.83, -11.34, 40.33], [0.36, -7.39, 38.18], [0.44, -11.63, 38.15], [2.8, -7.44, 38.12], [2.91, -11.59, 38.08], [4.07, -5.47, 37.39], [-0.6, -5.52, 37.21], [-0.5, -9.53, 36.86], [3.65, -9.46, 37.1], [0.41, -5.53, 35.13], [2.98, -5.64, 35.12], [3.06, -9.55, 34.91], [0.77, -9.73, 34.52], [6.06, -7.41, 34.22], [-0.33, -5.53, 33.0], [3.74, -7.68, 33.71], [-2.65, -3.25, 33.88]], "largest_force_eV_per_A": 0.016}, "notes_on_the_results": {"warnings": ["In the slab of Cu₂MgSiSe₄, the elements' potentials have shifted from the bulk's by amounts that differ by 0.27 eV, and their mean places its edges.", "The joined cell has rearranged, moving an atom of Cu in Cu₂MgSiSe₄ by 2.2 Å, and another search could end elsewhere.", "The crystals have begun to react or mix, and the values include that. These atoms have lost at least half of their shortest bonds to their own crystal, and are bonded to the other: 1 Cu of Cu₂MgSiSe₄ (from Se to As)."]}, "run_times": ["structure search with the learned potential PET-MAD and D3 (254 atoms): 635 s on 16 vCPUs (AMD EPYC).", "r²SCAN+rVV10 potentials and edges of a bulk crystal in our DFT code, 2 runs (7 to 16 atoms): 5 to 14 s each on 16 vCPUs (AMD EPYC).", "HSE06 band edges of a bulk crystal in our DFT code, 2 runs (7 to 16 atoms): 9 to 12 s each on 16 vCPUs (AMD EPYC, Intel Xeon).", "r²SCAN+rVV10 relaxation of a slab in our DFT code, 4 runs (126 to 254 atoms): 115 to 3,699 s each on 16 vCPUs (Intel Xeon).", "r²SCAN+rVV10 single point of a slab in our DFT code, 5 runs (126 to 254 atoms): 122 to 1,620 s each on 16 vCPUs (Intel Xeon).", "r²SCAN+rVV10 relaxation of a slab in our DFT code (254 atoms): 2,252 s on 60 vCPUs (Intel Xeon).", "r²SCAN+rVV10 relaxation of a slab in our DFT code, with no result as it stopped with an error, 2 runs: 2,256 to 2,314 s each on 16 vCPUs (Intel Xeon)."]}